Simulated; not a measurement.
{"reaction": "MoHCl5 → MoCl4 + HCl", "what": "Reductive elimination of H–Cl from pentachlorohydridomolybdenum, in the gas", "about": "Each species is calculated as one uncharged molecule in vacuum, in its lowest form found, whatever its form in a real solid, liquid or vapour. Molecules are chosen to fill series, and some have never been made.", "series": ["Reductive elimination of H–X from MoHX5, in the gas"], "method": {"program": "The DFT code, in Gaussian basis sets, with all electrons and scalar relativity (X2C).", "structures": "Shapes, conformers and spins were searched with the learned potential OrbMol-v2. The lowest few of each spin were then relaxed in PBE0-D3(BJ), which also gave the harmonic vibrations. That used x2c-TZVPPall on C and H, and the energies' basis on other atoms."}, "no_result": "No intact minimum of MoHCl5 was found: in PBE0-D3(BJ) it rearranged as it relaxed, with 1 Cl–H bond formed and 1 Mo–H bond broken.", "run_times": ["search over shapes, conformers and spins, with the learned potential OrbMol-v2, 3 runs (2 to 7 atoms): 9 to 24 s each on 4 vCPUs (AMD EPYC, Intel Xeon).", "PBE0-D3(BJ) relaxations and vibrations, in the DFT code, 3 runs (2 to 7 atoms): 4 to 2,318 s each on 4 vCPUs (AMD EPYC).", "single points in four functionals, with PBE0's charges and bond orders, in the DFT code, 3 runs (2 to 5 atoms): 8 to 194 s each on 4 vCPUs (AMD EPYC)."]}